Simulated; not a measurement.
{"what": "One Ar atom of 50 eV hits bare Si(111), with adatoms and rest atoms (2×2), along the normal, as an ion from a plasma would", "aimed_at": "point 1 of an evenly scattered sequence", "series": "Other records change one of the energy, the projectile, the angle, the aim and the surface.", "method": "Born–Oppenheimer dynamics on r²SCAN forces from plane-wave PAW DFT in VASP, at a cutoff of 400 eV, with the PAW files Si_GW, H_GW and Ar_GW, the Γ point, Gaussian smearing of 0.08 eV and no dipole correction. Our script moved the atoms by velocity Verlet, with a varying time step. The slab was relaxed in r²SCAN, to forces of 0.03 eV/Å, and starts at rest, with no thermal or zero-point motion. The Ar arrives as a neutral atom with 50 eV far from the surface, and stands for an ion that has been neutralised on its way in. The atoms at the slab's back are on weak springs, with friction and a mass of at least 16 daltons, so that they take up the shock as a deep solid would. Atoms over 5.0 Å to the side of the first contact have a weaker friction, which takes up what would have spread sideways, unless the projectile has touched them or they're off their sites. Spin-polarised states are tried as atoms come loose. They're also tried every 70 steps while a bond is broken. If a trial's state is lower, and the atom or group that gains the moment is loose, that gets the difference back as motion, having been pulled back by too high a state. Otherwise the difference is lost. Whatever comes clear of the slab is taken out of the cell, and its energy is corrected for the rest of its way by calculating it and the slab apart. The run ends 60 fs after the last atom had 1 eV or was on its way out, or at a limit of time or steps. It goes on for up to 510 fs after the hardest collision while a halogen, or a projectile heavier than He, is driven in and most of the energy is potential, since it may then rebound. If a bond has changed, an atom other than H is over 2 Å from its place, or the slab has gained or lost an atom, it's then relaxed with its back held, which is a sudden quench.", "surface": "The slab was cut from the bulk crystal, with 3 bilayers, adatoms on T4 sites and an H-capped back. The lowest bilayer and its H are held. The (2×2) pattern is a model of the real face's larger 7×7 reconstruction. The cell is Si₇₅H₁₂, over 154 Å², and 9.7 Å thick. Here only 36 atoms count as its back, and the rest are free.", "known_errors": "This is one trajectory, and no yield or mean. The first collision changes smoothly with the aim and the energy, but what leaves and what damage stays can change wholly with a shift of a few tenths of an Å, as a real surface's vibrations would bring. The surface is undamaged, where one under a plasma is soon disordered. The electrons stay in their ground state, so an ion's neutralisation energy and any heating of the electrons are left out. Along the part of its path that lies no more than 1 Å outside the slab, Lindhard and Scharff's formula puts the projectile's loss to them at 2.3 eV (5% of its energy), which is only a rough guide for so slow an atom. The usual cells' sizes and frictions were tested with the learned potential NEP89 and a ZBL repulsion, on 780 impacts of Ar at 25 to 75 eV on 13 surfaces, against cells of about 800 to 1,500 atoms, which for the amorphous ones were wider but no deeper. The projectile's fate was the same in 97%, and the energy that it kept differed by a mean 0.4% of the impact's. Where either cell lost an atom off its top, both lost as many in about 70%. The counts of broken bonds differed by 28% of their mean. This sort of impact hasn't been checked against measurements.", "depths": "Depths count down from the host's top, which is the highest atom of its own elements in the slab at rest, outside any loose molecule, and are negative above that. Bonds are judged by distance.", "first_atoms_near_the_line_of_flight_in_r²SCAN": [{"atom": "Si", "depth_Å": 1.28, "off_the_line_by_Å": 1.28, "bonded_to": "4 Si", "its_shortest_bond_Å": 2.38}, {"atom": "Si", "depth_Å": 1.81, "off_the_line_by_Å": 1.35, "bonded_to": "4 Si", "its_shortest_bond_Å": 2.36}, {"atom": "Si", "depth_Å": 4.21, "off_the_line_by_Å": 1.22, "bonded_to": "4 Si", "its_shortest_bond_Å": 2.36}, {"atom": "Si", "depth_Å": 5.07, "off_the_line_by_Å": 1.44, "bonded_to": "4 Si", "its_shortest_bond_Å": 2.36}], "outcome_in_r²SCAN": "The Ar hasn't left by the end, when it's 3.5 Å beneath the host's top, with 0.3 eV of kinetic energy. Once relaxed it lies 3.8 Å beneath the host's top, 2.86 Å from the nearest Si. Nothing leaves within 532 fs. Once relaxed, atoms of the slab that have moved by over 1 Å: 12 Si (the deepest began 5.1 Å beneath the host's top). The furthest move is 1.98 Å. Bonds between its remaining atoms that are broken: 8 Si–Si. New ones: 9 Si–Si (2.37 to 2.75 Å).", "the_trajectory_in_r²SCAN": {"fs": 532, "steps": 213, "the_projectile's_greatest_depth_Å": 5.47, "its_closest_approaches_Å": {"Si": 1.6}, "falls_to_a_lower_electronic_state": ["0.03 eV at 106 fs"], "greatest_kinetic_energy_of_one_of_the_slab's_atoms_eV": {"Si": {"in_the_trajectory": 9.15, "from_a_head-on_collision_of_two_free_atoms": 48.48}}, "where_the_energy_is_at_the_end_eV": {"the_motion_of_all_that_left": 0.0, "the_motion_of_all_that_stayed": 6.7, "potential_energy": 18.9, "taken_up_by_friction": 24.38, "lost_in_changes_of_electronic_state": 0.03, "lost_by_the_total's_error": 0.0}, "some_steps": {"columns": ["fs", "the projectile's depth, Å", "its kinetic energy, eV", "its nearest atom, Å", "the slab's kinetic energy, eV", "the potential energy, eV"], "rows": [[0.8, -2.27, 50.03, "Si 3.78", 0.0, -0.02], [5.0, -1.62, 49.91, "Si 3.17", 0.0, 0.1], [9.2, -0.97, 49.2, "Si 2.60", 0.0, 0.79], [13.5, -0.32, 46.63, "Si 2.07", 0.04, 3.32], [17.9, 0.32, 38.93, "Si 1.68", 0.71, 10.4], [20.9, 0.7, 32.05, "Si 1.60", 3.14, 14.89], [23.0, 0.95, 28.39, "Si 1.66", 6.23, 15.42], [28.8, 1.55, 23.31, "Si 1.73", 14.12, 12.58], [58.7, 3.78, 4.83, "Si 1.77", 19.73, 25.39], [202.0, 4.75, 0.33, "Si 3.10", 7.57, 28.41], [328.0, 5.42, 0.08, "Si 2.85", 8.21, 23.14], [496.0, 3.65, 0.52, "Si 3.07", 6.34, 19.69]]}}, "the_hardest_collision": {"about": "The step with the greatest force on the projectile, before anything had left. Its potential energy counts from the slab at rest and the projectile far away, and is a single point in each method on r²SCAN's structures. ", "fs": 20.9, "depth_Å": 0.7, "nearest_atom": "Si", "distance_Å": 1.6, "r²SCAN_force_eV_per_Å": 28.3, "the_projectile's_kinetic_energy_eV": 32.05, "potential_energy_eV": {"r²SCAN": 14.89, "r²SCAN+rVV10": 14.72, "PBEsol": 14.07, "RPBE": 15.39}, "the_methods'_spread": "1.32 eV, which is 3% of the impact's energy"}, "afterwards": {"about": "The slab was relaxed in r²SCAN to forces of 0.06 eV/Å, which can leave a few tenths of an eV of strain. The lasting energy is that of this slab over the untouched slab's and the free projectile's. The other methods' are single points on r²SCAN's structures. One k-point couples the damage to its periodic images, so each method's value includes +0.94 eV, by which a shifted 2×2 mesh changes r²SCAN's on the same structures.", "lasting_energy_eV (negative is downhill)": {"r²SCAN": 13.06, "r²SCAN+rVV10": 12.93, "PBEsol": 10.8, "RPBE": 11.99}, "methods_on_its_sign": "they agree", "starting_places_with_no_like_atom_within_1_Å": "12 Si", "the_projectile's_place": "-1.99 0.32 -3.79", "the_furthest_moves_of_over_1_Å": ["Si from -0.08 -4.95 -1.81 to 0.14 -5.06 0.15", "Si from -1.26 0.69 -5.07 to 0.26 1.21 -5.74", "Si from 2.03 -1.29 -5.11 to 2.33 -1.24 -3.54", "Si from -3.62 0.69 -1.81 to -3.58 0.50 -0.24", "Si from -0.16 -1.21 -4.21 to 0.93 -1.05 -5.35", "Si from 1.07 0.69 -1.28 to 1.79 2.00 -1.41", "Si from 0.96 -3.15 -0.70 to 0.63 -4.01 -1.86", "Si from 2.03 2.68 -5.11 to 2.27 2.82 -3.72", "Si from -3.47 0.70 -4.21 to -4.81 0.69 -4.08", "Si from -5.70 0.69 -0.70 to -5.37 0.58 -1.79"]}, "starting_structure": {"about": "36 atoms at and beneath the first contact, relaxed in r²SCAN. All places are in Cartesian Å, with x and y from the aim, and z from the host's top. The line of flight crosses x = y = 0 at z = 2.00.", "cell": [[13.315, 0.0, 0.0], [-6.657, 11.531, 0.0], [0.0, 0.0, 23.7]], "r²SCAN_gap_on_these_k-points_eV": 0.8, "atoms": ["Si 3.18 0.69 0.00", "Si -3.48 -3.15 0.00", "Si -3.48 4.54 0.00", "Si 0.96 -3.15 -0.70", "Si 0.96 4.54 -0.70", "Si -5.70 0.69 -0.70", "Si 1.07 0.69 -1.28", "Si -2.43 -1.33 -1.28", "Si -2.43 2.72 -1.28", "Si 4.23 -1.13 -1.28", "Si 4.23 2.52 -1.28", "Si -2.43 -4.97 -1.28", "Si -0.08 -1.35 -1.81", "Si -0.08 2.74 -1.81", "Si -3.62 0.69 -1.81", "Si 3.03 -3.15 -1.81", "Si -0.08 -4.95 -1.81", "Si 3.03 4.54 -1.81", "Si 3.18 0.69 -2.40", "Si -3.48 -3.15 -2.40", "Si -3.48 4.54 -2.40", "Si -0.16 -1.21 -4.21", "Si -0.16 2.60 -4.21", "Si -3.47 0.70 -4.21", "Si 3.19 -3.15 -4.21", "Si -0.16 -5.08 -4.21", "Si 3.19 4.54 -4.21", "Si 3.18 0.70 -4.67", "Si -3.48 -3.15 -4.67", "Si -1.26 0.69 -5.07", "Si 2.03 -1.29 -5.11", "Si 2.03 2.68 -5.11", "Si -1.19 -3.15 -5.11", "Si -1.19 4.54 -5.11", "Si -4.63 -1.17 -5.11", "Si -1.26 0.69 -7.45"]}, "run_times": ["r²SCAN relaxation in VASP (87 atoms): 328 s on 32 vCPUs (Intel Xeon).", "single points of a free atom or molecule in VASP, in several spin states (r²SCAN) (1 atoms): 32 s on 16 vCPUs (AMD EPYC).", "a leg of a r²SCAN trajectory in VASP, 2 runs (88 atoms): 4,908 to 7,287 s each on 32 vCPUs (AMD EPYC).", "single points in VASP (r²SCAN, r²SCAN+rVV10, PBEsol, RPBE), 3 runs (87 to 88 atoms): 107 to 151 s each on 32 vCPUs (AMD EPYC, Intel Xeon).", "single points of a free atom or molecule in VASP, in several spin states (r²SCAN, r²SCAN+rVV10, PBEsol, RPBE) (1 atoms): 54 s on 16 vCPUs (AMD EPYC).", "r²SCAN relaxation in VASP, after an impact (88 atoms): 1,205 s on 32 vCPUs (AMD EPYC).", "single point in VASP (r²SCAN), 2 runs (87 to 88 atoms): 177 to 183 s each on 32 vCPUs (AMD EPYC, Intel Xeon).", "r²SCAN single point in VASP, with Bader's charges by critic2 (87 atoms): 107 s on 32 vCPUs (AMD EPYC)."]}